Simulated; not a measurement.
{"series": "Thermal ALD on tetragonal WSi₂(112) from WOCl4", "what_changes": "the co-reactant", "about": "These values are gathered from the members' own records, and the series may have further members that aren't given here. A pair of members is compared in the methods that have both. The methods disagree on it if two put it in opposite orders, each by more than any stated margin, and it's otherwise too close to tell if one is within that margin. Signs are counted likewise. A percentage is null where the mean size is within the margin. Agreement between methods doesn't show that they're right.", "quantities": [{"quantity": "the lowest temperature at which the film grows, limited or not, in K", "methods_and_checks": ["Our own mean-field simulations of thermal ALD on one face of the film, every 25 °C from 50 to 650 °C, with rate constants from plane-wave DFT: rev-vdW-DF2's structures and vibrations, and each functional's single points. Doses are 10 Pa of the precursor for 2 s and 100 Pa of each co-reactant for 10 s. optB88-vdW is close kin to rev-vdW-DF2, and RPBE has no dispersion, which can give a molecule a false barrier to landing. The model has only the film's own surface and buries free carbon only where a quantity says so, so it can miss the decomposition that ends a real window. It assumes that by-products never return, so that an uphill cycle can run, that a dose of Si or B limits itself, and that just one layer of a compound film can react in a cycle, and mixes freely. It also assumes that H and a co-reactant's own species don't crowd the precursor's, though in DFT's layers they do. Many windows rest on that, so a note gives rev-vdW-DF2's value with shared crowding where it differs. Each cycle has its own list of steps, whose choice can change a carbon-bearing precursor's growth hundreds of times, and decide whether there is any. A full layer can jam, since a step's products need their whole size in it, which can give a false lack of growth. Growth can be very sensitive to those sizes: making one residue 7% smaller cut one cycle's a hundredfold, and giving fragments that differ only in H their own sizes, in place of one, moved some onsets by over 200 K, in several functionals alike. Growth counts as the film's where it's near its composition, the precursor doesn't go on depositing with its residues, and no one foreign solid stays favoured, with over one atom a nm² of its foreign elements on the face, through all the doses (in unlimited growth, the precursor's) of the last cycle, or of most of the last ones where they swing. One usually is after some dose, so a real film may be impure. Growth doesn't count as self-limited where a longer dose of the precursor, or of a co-reactant with Al or Zn, was found to raise the deposit steeply, to several layers. All four functionals put every checked deposition from a halide, a carbonyl or RuO4 too far uphill, by about half of its enthalpy's mean size, so a lack of growth, or etching, may be false even where they agree. This model missed our pass mark against published processes (70% of each outcome right, and temperatures within 50 K, better than guessing their median and 75% in order). So did an earlier version, whose cases guided its changes. It ran at its own doses, on flat faces, and is fitted to no case, but wasn't built blind to any. Growth counted, self-limited or not, at any temperature that the paper tried, unless one foreign solid stayed favoured. The figures are rev-vdW-DF2's. Its new cases are too few for a pass. Of 6 processes that grew the metal, it grew it in 3, but all of those are just old cases with one more dose. In 6 that grew an oxide or a nitride, it grew no metal, but nothing else either. For 7 precursors, its temperatures of decomposition were a mean 219 K from the published ones (42% of the absolute temperature; +162 K with its sign), or 120 K (23%; +40 K) if their carbon can become graphite, against 85 K for guessing their median. Many of the published ones are only upper bounds, and one is disputed. On the old cases, which are no test of the changes, it grew the metal in 19 of the 24 that did (RPBE in 4, and rev-vdW-DF2 in 2 if every adsorbate crowds every other), and wrongly in 3 of the 11 that didn't. It was off by 78 K (16%; +58 K) in 18 lowest reported temperatures of growth, against 47 K for guessing, and by 267 K (50%; +255 K) in 8 of decomposition, or 126 K (24%; +37 K) with graphite, against 86 K. Temperatures outside 50 to 650 °C count as those ends, and without graphite 9 of the 15 precursors didn't decompose below 650 °C. Most of the processes that grew the metal burn the ligands of Ru, Rh or Ir, and none confirms the model's growth from a chloride, or of a silicide or an aluminide. The model also missed our pass mark on published processes for Co, Cu, Ni, Pt, W and four nitrides, with no silicide or aluminide among them. They were listed beforehand, but the model was then changed after runs on closely related cycles, and a few weren't calculated. In rev-vdW-DF2 it grew the metal in 13 of 15 that did (7 if every adsorbate crowds every other, and 4 in RPBE), though two of those were only a Cu precursor's own decomposition. The count stayed at 13 until more of nitrogen's steps were added, which made it 14, but that came after these results had been seen, so the gain is no test. It grew the metal in just 2 of 12 more that had been set aside as poorer tests. It grew a conducting nitride in 2 of 10 that did, and only from 450 °C. Of 28 that gave an oxide, another nitride or nothing, it wrongly grew the conductor in 11 (4 with that crowding), and nothing in 14. With O₂ or O₃ as the only co-reactant, all 12 processes of Co, Cu, Ni and W really gave oxides, but it gave the metal in 7. It was off by a mean 122 K (23% of the absolute temperature; +89 K with its sign) in 11 lowest reported temperatures of growth, most of all on the nitrides, against 79 K for guessing their median. In 11 temperatures of decomposition, many only bounds and none on Cu or Ni, it was off by 264 K (51%; +264 K), or 135 K (26%; +84 K) with graphite, against 66 K. Those figures count as 650 °C the 2 that didn't grow below that, and the 7 that didn't decompose (1 with graphite)."], "members": [{"member": "Si2H6", "note": "None up to 923 K in rev-vdW-DF2, r²SCAN+rVV10 and optB88-vdW. The cycles already deposit from 848 K in rev-vdW-DF2 (solid SiO2), 848 K in optB88-vdW (solid SiO2) and 698 K in RPBE (solid SiO2), and only the favouring of that solid keeps this from counting. How much of it would form wasn't calculated. SiO or WOCl3 leaves as fast as its vapour pressure in the model allows at 550 to 625 °C in rev-vdW-DF2; 150 to 175 and 550 to 650 °C in optB88-vdW; 425 to 475 °C in RPBE. That rate is an upper bound, and the pressure can be several powers of ten off, so any etching, onset or end of growth there is unsure. Near or below the simulated amounts of O* and Si*, DFT's layers rebuild the face or react, so their saturation is unsure, and a real face may go on reacting.", "RPBE": 873.0}, {"member": "Si3H8", "note": "None up to 923 K in rev-vdW-DF2, r²SCAN+rVV10, optB88-vdW and RPBE. The cycles already deposit from 848 K in rev-vdW-DF2 (solid SiO2) and 848 K in optB88-vdW (solid SiO2), and only the favouring of that solid keeps this from counting. How much of it would form wasn't calculated. SiO or WOCl3 leaves as fast as its vapour pressure in the model allows at 550 to 625 °C in rev-vdW-DF2; 150 and 550 to 650 °C in optB88-vdW. That rate is an upper bound, and the pressure can be several powers of ten off, so any etching, onset or end of growth there is unsure. Near or below the simulated amounts of O* and Si*, DFT's layers rebuild the face or react, so their saturation is unsure, and a real face may go on reacting."}, {"member": "SiCl4 and then H2", "note": "None up to 923 K in rev-vdW-DF2, r²SCAN+rVV10, optB88-vdW and RPBE. WOCl3 leaves as fast as its vapour pressure in the model allows at 150 °C in optB88-vdW. That rate is an upper bound, and the pressure can be several powers of ten off, so any etching, onset or end of growth there is unsure. Up to 400 °C the film is etched as WOCl3 in only some functionals (325 to 400 °C in rev-vdW-DF2; 375 to 400 °C in optB88-vdW), so that may be their error. Near or below the simulated amounts of O*, DFT's layers rebuild the face or react, so their saturation is unsure, and a real face may go on reacting."}, {"member": "SiH2Cl2", "note": "None up to 923 K in rev-vdW-DF2, r²SCAN+rVV10, optB88-vdW and RPBE. The cycles already deposit from 848 K in optB88-vdW (solid SiO2), and only the favouring of that solid keeps this from counting. How much of it would form wasn't calculated. SiO or WOCl3 leaves as fast as its vapour pressure in the model allows at 550 to 625 °C in rev-vdW-DF2; 150 and 550 to 650 °C in optB88-vdW. That rate is an upper bound, and the pressure can be several powers of ten off, so any etching, onset or end of growth there is unsure. Near or below the simulated amounts of O*, DFT's layers rebuild the face or react, so their saturation is unsure, and a real face may go on reacting."}, {"member": "SiH2I2", "note": "None up to 923 K in rev-vdW-DF2, r²SCAN+rVV10, optB88-vdW and RPBE. The cycles already deposit from 848 K in rev-vdW-DF2 (solid SiO2) and 848 K in optB88-vdW (solid SiO2), and only the favouring of that solid keeps this from counting. How much of it would form wasn't calculated. SiO or WOCl3 leaves as fast as its vapour pressure in the model allows at 550 to 625 °C in rev-vdW-DF2; 150 to 175 and 550 to 650 °C in optB88-vdW. That rate is an upper bound, and the pressure can be several powers of ten off, so any etching, onset or end of growth there is unsure. Near or below the simulated amounts of I* and O*, DFT's layers rebuild the face or react, so their saturation is unsure, and a real face may go on reacting."}, {"member": "SiH3CH3", "note": "None up to 923 K in rev-vdW-DF2, r²SCAN+rVV10 and optB88-vdW. The cycles already deposit from 848 K in optB88-vdW (solid SiO2), and only the favouring of that solid keeps this from counting. How much of it would form wasn't calculated. SiO or WOCl3 leaves as fast as its vapour pressure in the model allows at 550 to 600 °C in rev-vdW-DF2; 150 and 550 to 650 °C in optB88-vdW; 425 to 450 °C in RPBE. That rate is an upper bound, and the pressure can be several powers of ten off, so any etching, onset or end of growth there is unsure. Near or below the simulated amounts of O* and Si*, DFT's layers rebuild the face or react, so their saturation is unsure, and a real face may go on reacting.", "RPBE": 923.0}, {"member": "SiH3Cl", "note": "None up to 923 K in r²SCAN+rVV10 and optB88-vdW. With shared crowding, 798 K. The cycles already deposit from 848 K in rev-vdW-DF2 (solid SiO2), 848 K in optB88-vdW (solid SiO2) and 698 K in RPBE (solid SiO2), and only the favouring of that solid keeps this from counting. How much of it would form wasn't calculated. SiO or WOCl3 leaves as fast as its vapour pressure in the model allows at 550 to 625 °C in rev-vdW-DF2; 150 to 175 and 550 to 650 °C in optB88-vdW; 425 to 475 °C in RPBE. That rate is an upper bound, and the pressure can be several powers of ten off, so any etching, onset or end of growth there is unsure. Near or below the simulated amounts of O* and Si*, DFT's layers rebuild the face or react, so their saturation is unsure, and a real face may go on reacting.", "RPBE": 898.0}, {"member": "SiH3N(CH3)2", "note": "None up to 923 K in rev-vdW-DF2, r²SCAN+rVV10, optB88-vdW and RPBE. The cycles already deposit from 848 K in optB88-vdW (solid SiO2), and only the favouring of that solid keeps this from counting. How much of it would form wasn't calculated. SiO or WOCl3 leaves as fast as its vapour pressure in the model allows at 550 to 625 °C in rev-vdW-DF2; 150 to 175 and 550 to 650 °C in optB88-vdW; 425 to 450 °C in RPBE. That rate is an upper bound, and the pressure can be several powers of ten off, so any etching, onset or end of growth there is unsure. Near or below the simulated amounts of O* and Si*, DFT's layers rebuild the face or react, so their saturation is unsure, and a real face may go on reacting."}, {"member": "SiH4", "note": "None up to 923 K in rev-vdW-DF2, r²SCAN+rVV10 and optB88-vdW. The cycles already deposit from 848 K in rev-vdW-DF2 (solid SiO2) and 848 K in optB88-vdW (solid SiO2), and only the favouring of that solid keeps this from counting. How much of it would form wasn't calculated. SiO or WOCl3 leaves as fast as its vapour pressure in the model allows at 550 to 625 °C in rev-vdW-DF2; 150 and 550 to 650 °C in optB88-vdW; 425 to 450 °C in RPBE. That rate is an upper bound, and the pressure can be several powers of ten off, so any etching, onset or end of growth there is unsure. Near or below the simulated amounts of O* and Si*, DFT's layers rebuild the face or react, so their saturation is unsure, and a real face may go on reacting.", "RPBE": 898.0}, {"member": "SiH4 and then H2", "note": "None up to 923 K in rev-vdW-DF2, r²SCAN+rVV10 and optB88-vdW. The cycles already deposit from 823 K in rev-vdW-DF2 (solid SiO2) and 848 K in optB88-vdW (solid SiO2), and only the favouring of that solid keeps this from counting. How much of it would form wasn't calculated. SiO or WOCl3 leaves as fast as its vapour pressure in the model allows at 550 to 625 °C in rev-vdW-DF2; 150 and 550 to 650 °C in optB88-vdW; 425 to 450 °C in RPBE. That rate is an upper bound, and the pressure can be several powers of ten off, so any etching, onset or end of growth there is unsure. Near or below the simulated amounts of O* and Si*, DFT's layers rebuild the face or react, so their saturation is unsure, and a real face may go on reacting.", "RPBE": 898.0}, {"member": "SiHCl3 and then H2", "note": "None up to 923 K in rev-vdW-DF2, r²SCAN+rVV10, optB88-vdW and RPBE. WOCl3 leaves as fast as its vapour pressure in the model allows at 150 °C in optB88-vdW. That rate is an upper bound, and the pressure can be several powers of ten off, so any etching, onset or end of growth there is unsure. Up to 400 °C the film is etched as WOCl3 in only some functionals (350 to 400 °C in rev-vdW-DF2; 375 to 400 °C in optB88-vdW), so that may be their error. Near or below the simulated amounts of O*, DFT's layers rebuild the face or react, so their saturation is unsure, and a real face may go on reacting."}]}, {"quantity": "the width of the film's window of self-limited growth up to 400 °C, in K (25 for each temperature in it)", "methods_and_checks": ["Our own mean-field simulations of thermal ALD on one face of the film, every 25 °C from 50 to 650 °C, with rate constants from plane-wave DFT: rev-vdW-DF2's structures and vibrations, and each functional's single points. Doses are 10 Pa of the precursor for 2 s and 100 Pa of each co-reactant for 10 s. optB88-vdW is close kin to rev-vdW-DF2, and RPBE has no dispersion, which can give a molecule a false barrier to landing. The model has only the film's own surface and buries free carbon only where a quantity says so, so it can miss the decomposition that ends a real window. It assumes that by-products never return, so that an uphill cycle can run, that a dose of Si or B limits itself, and that just one layer of a compound film can react in a cycle, and mixes freely. It also assumes that H and a co-reactant's own species don't crowd the precursor's, though in DFT's layers they do. Many windows rest on that, so a note gives rev-vdW-DF2's value with shared crowding where it differs. Each cycle has its own list of steps, whose choice can change a carbon-bearing precursor's growth hundreds of times, and decide whether there is any. A full layer can jam, since a step's products need their whole size in it, which can give a false lack of growth. Growth can be very sensitive to those sizes: making one residue 7% smaller cut one cycle's a hundredfold, and giving fragments that differ only in H their own sizes, in place of one, moved some onsets by over 200 K, in several functionals alike. Growth counts as the film's where it's near its composition, the precursor doesn't go on depositing with its residues, and no one foreign solid stays favoured, with over one atom a nm² of its foreign elements on the face, through all the doses (in unlimited growth, the precursor's) of the last cycle, or of most of the last ones where they swing. One usually is after some dose, so a real film may be impure. Growth doesn't count as self-limited where a longer dose of the precursor, or of a co-reactant with Al or Zn, was found to raise the deposit steeply, to several layers. All four functionals put every checked deposition from a halide, a carbonyl or RuO4 too far uphill, by about half of its enthalpy's mean size, so a lack of growth, or etching, may be false even where they agree. This model missed our pass mark against published processes (70% of each outcome right, and temperatures within 50 K, better than guessing their median and 75% in order). So did an earlier version, whose cases guided its changes. It ran at its own doses, on flat faces, and is fitted to no case, but wasn't built blind to any. Growth counted, self-limited or not, at any temperature that the paper tried, unless one foreign solid stayed favoured. The figures are rev-vdW-DF2's. Its new cases are too few for a pass. Of 6 processes that grew the metal, it grew it in 3, but all of those are just old cases with one more dose. In 6 that grew an oxide or a nitride, it grew no metal, but nothing else either. For 7 precursors, its temperatures of decomposition were a mean 219 K from the published ones (42% of the absolute temperature; +162 K with its sign), or 120 K (23%; +40 K) if their carbon can become graphite, against 85 K for guessing their median. Many of the published ones are only upper bounds, and one is disputed. On the old cases, which are no test of the changes, it grew the metal in 19 of the 24 that did (RPBE in 4, and rev-vdW-DF2 in 2 if every adsorbate crowds every other), and wrongly in 3 of the 11 that didn't. It was off by 78 K (16%; +58 K) in 18 lowest reported temperatures of growth, against 47 K for guessing, and by 267 K (50%; +255 K) in 8 of decomposition, or 126 K (24%; +37 K) with graphite, against 86 K. Temperatures outside 50 to 650 °C count as those ends, and without graphite 9 of the 15 precursors didn't decompose below 650 °C. Most of the processes that grew the metal burn the ligands of Ru, Rh or Ir, and none confirms the model's growth from a chloride, or of a silicide or an aluminide. The model also missed our pass mark on published processes for Co, Cu, Ni, Pt, W and four nitrides, with no silicide or aluminide among them. They were listed beforehand, but the model was then changed after runs on closely related cycles, and a few weren't calculated. In rev-vdW-DF2 it grew the metal in 13 of 15 that did (7 if every adsorbate crowds every other, and 4 in RPBE), though two of those were only a Cu precursor's own decomposition. The count stayed at 13 until more of nitrogen's steps were added, which made it 14, but that came after these results had been seen, so the gain is no test. It grew the metal in just 2 of 12 more that had been set aside as poorer tests. It grew a conducting nitride in 2 of 10 that did, and only from 450 °C. Of 28 that gave an oxide, another nitride or nothing, it wrongly grew the conductor in 11 (4 with that crowding), and nothing in 14. With O₂ or O₃ as the only co-reactant, all 12 processes of Co, Cu, Ni and W really gave oxides, but it gave the metal in 7. It was off by a mean 122 K (23% of the absolute temperature; +89 K with its sign) in 11 lowest reported temperatures of growth, most of all on the nitrides, against 79 K for guessing their median. In 11 temperatures of decomposition, many only bounds and none on Cu or Ni, it was off by 264 K (51%; +264 K), or 135 K (26%; +84 K) with graphite, against 66 K. Those figures count as 650 °C the 2 that didn't grow below that, and the 7 that didn't decompose (1 with graphite)."], "members": [{"member": "Si2H6", "note": "SiO or WOCl3 leaves as fast as its vapour pressure in the model allows at 550 to 625 °C in rev-vdW-DF2; 150 to 175 and 550 to 650 °C in optB88-vdW; 425 to 475 °C in RPBE. That rate is an upper bound, and the pressure can be several powers of ten off, so any etching, onset or end of growth there is unsure. Near or below the simulated amounts of O* and Si*, DFT's layers rebuild the face or react, so their saturation is unsure, and a real face may go on reacting.", "rev-vdW-DF2": 0.0, "r²SCAN+rVV10": 0.0, "optB88-vdW": 0.0, "RPBE": 0.0}, {"member": "Si3H8", "note": "SiO or WOCl3 leaves as fast as its vapour pressure in the model allows at 550 to 625 °C in rev-vdW-DF2; 150 and 550 to 650 °C in optB88-vdW. That rate is an upper bound, and the pressure can be several powers of ten off, so any etching, onset or end of growth there is unsure. Near or below the simulated amounts of O* and Si*, DFT's layers rebuild the face or react, so their saturation is unsure, and a real face may go on reacting.", "rev-vdW-DF2": 0.0, "r²SCAN+rVV10": 0.0, "optB88-vdW": 0.0, "RPBE": 0.0}, {"member": "SiCl4 and then H2", "note": "WOCl3 leaves as fast as its vapour pressure in the model allows at 150 °C in optB88-vdW. That rate is an upper bound, and the pressure can be several powers of ten off, so any etching, onset or end of growth there is unsure. Up to 400 °C the film is etched as WOCl3 in only some functionals (325 to 400 °C in rev-vdW-DF2; 375 to 400 °C in optB88-vdW), so that may be their error. Near or below the simulated amounts of O*, DFT's layers rebuild the face or react, so their saturation is unsure, and a real face may go on reacting.", "rev-vdW-DF2": 0.0, "r²SCAN+rVV10": 0.0, "optB88-vdW": 0.0, "RPBE": 0.0}, {"member": "SiH2Cl2", "note": "SiO or WOCl3 leaves as fast as its vapour pressure in the model allows at 550 to 625 °C in rev-vdW-DF2; 150 and 550 to 650 °C in optB88-vdW. That rate is an upper bound, and the pressure can be several powers of ten off, so any etching, onset or end of growth there is unsure. Near or below the simulated amounts of O*, DFT's layers rebuild the face or react, so their saturation is unsure, and a real face may go on reacting.", "rev-vdW-DF2": 0.0, "r²SCAN+rVV10": 0.0, "optB88-vdW": 0.0, "RPBE": 0.0}, {"member": "SiH2I2", "note": "SiO or WOCl3 leaves as fast as its vapour pressure in the model allows at 550 to 625 °C in rev-vdW-DF2; 150 to 175 and 550 to 650 °C in optB88-vdW. That rate is an upper bound, and the pressure can be several powers of ten off, so any etching, onset or end of growth there is unsure. Near or below the simulated amounts of I* and O*, DFT's layers rebuild the face or react, so their saturation is unsure, and a real face may go on reacting.", "rev-vdW-DF2": 0.0, "r²SCAN+rVV10": 0.0, "optB88-vdW": 0.0, "RPBE": 0.0}, {"member": "SiH3CH3", "note": "SiO or WOCl3 leaves as fast as its vapour pressure in the model allows at 550 to 600 °C in rev-vdW-DF2; 150 and 550 to 650 °C in optB88-vdW; 425 to 450 °C in RPBE. That rate is an upper bound, and the pressure can be several powers of ten off, so any etching, onset or end of growth there is unsure. Near or below the simulated amounts of O* and Si*, DFT's layers rebuild the face or react, so their saturation is unsure, and a real face may go on reacting.", "rev-vdW-DF2": 0.0, "r²SCAN+rVV10": 0.0, "optB88-vdW": 0.0, "RPBE": 0.0}, {"member": "SiH3Cl", "note": "SiO or WOCl3 leaves as fast as its vapour pressure in the model allows at 550 to 625 °C in rev-vdW-DF2; 150 to 175 and 550 to 650 °C in optB88-vdW; 425 to 475 °C in RPBE. That rate is an upper bound, and the pressure can be several powers of ten off, so any etching, onset or end of growth there is unsure. Near or below the simulated amounts of O* and Si*, DFT's layers rebuild the face or react, so their saturation is unsure, and a real face may go on reacting.", "rev-vdW-DF2": 0.0, "r²SCAN+rVV10": 0.0, "optB88-vdW": 0.0, "RPBE": 0.0}, {"member": "SiH3N(CH3)2", "note": "SiO or WOCl3 leaves as fast as its vapour pressure in the model allows at 550 to 625 °C in rev-vdW-DF2; 150 to 175 and 550 to 650 °C in optB88-vdW; 425 to 450 °C in RPBE. That rate is an upper bound, and the pressure can be several powers of ten off, so any etching, onset or end of growth there is unsure. Near or below the simulated amounts of O* and Si*, DFT's layers rebuild the face or react, so their saturation is unsure, and a real face may go on reacting.", "rev-vdW-DF2": 0.0, "r²SCAN+rVV10": 0.0, "optB88-vdW": 0.0, "RPBE": 0.0}, {"member": "SiH4", "note": "SiO or WOCl3 leaves as fast as its vapour pressure in the model allows at 550 to 625 °C in rev-vdW-DF2; 150 and 550 to 650 °C in optB88-vdW; 425 to 450 °C in RPBE. That rate is an upper bound, and the pressure can be several powers of ten off, so any etching, onset or end of growth there is unsure. Near or below the simulated amounts of O* and Si*, DFT's layers rebuild the face or react, so their saturation is unsure, and a real face may go on reacting.", "rev-vdW-DF2": 0.0, "r²SCAN+rVV10": 0.0, "optB88-vdW": 0.0, "RPBE": 0.0}, {"member": "SiH4 and then H2", "note": "SiO or WOCl3 leaves as fast as its vapour pressure in the model allows at 550 to 625 °C in rev-vdW-DF2; 150 and 550 to 650 °C in optB88-vdW; 425 to 450 °C in RPBE. That rate is an upper bound, and the pressure can be several powers of ten off, so any etching, onset or end of growth there is unsure. Near or below the simulated amounts of O* and Si*, DFT's layers rebuild the face or react, so their saturation is unsure, and a real face may go on reacting.", "rev-vdW-DF2": 0.0, "r²SCAN+rVV10": 0.0, "optB88-vdW": 0.0, "RPBE": 0.0}, {"member": "SiHCl3 and then H2", "note": "WOCl3 leaves as fast as its vapour pressure in the model allows at 150 °C in optB88-vdW. That rate is an upper bound, and the pressure can be several powers of ten off, so any etching, onset or end of growth there is unsure. Up to 400 °C the film is etched as WOCl3 in only some functionals (350 to 400 °C in rev-vdW-DF2; 375 to 400 °C in optB88-vdW), so that may be their error. Near or below the simulated amounts of O*, DFT's layers rebuild the face or react, so their saturation is unsure, and a real face may go on reacting.", "rev-vdW-DF2": 0.0, "r²SCAN+rVV10": 0.0, "optB88-vdW": 0.0, "RPBE": 0.0}], "agreement": {"margin": 25.0, "all methods but RPBE": {"on_each_member's_sign": {"agree": 0, "disagree": 0, "too_close_to_tell": 11}, "on_each_pair's_order": {"agree": 0, "disagree": 0, "too_close_to_tell": 55}}, "all methods": {"on_each_member's_sign": {"agree": 0, "disagree": 0, "too_close_to_tell": 11}, "on_each_pair's_order": {"agree": 0, "disagree": 0, "too_close_to_tell": 55}}, "r²SCAN+rVV10 against rev-vdW-DF2": {"on_each_member's_sign": {"agree": 0, "disagree": 0, "too_close_to_tell": 11}, "on_each_pair's_order": {"agree": 0, "disagree": 0, "too_close_to_tell": 55}, "mean_difference": 0.0, "mean_absolute_difference_as_percent_of_the_mean_size": null, "mean_absolute_difference_in_changes_between_members_as_percent_of_their_mean_size": null}, "optB88-vdW against rev-vdW-DF2": {"on_each_member's_sign": {"agree": 0, "disagree": 0, "too_close_to_tell": 11}, "on_each_pair's_order": {"agree": 0, "disagree": 0, "too_close_to_tell": 55}, "mean_difference": 0.0, "mean_absolute_difference_as_percent_of_the_mean_size": null, "mean_absolute_difference_in_changes_between_members_as_percent_of_their_mean_size": null}, "RPBE against rev-vdW-DF2": {"on_each_member's_sign": {"agree": 0, "disagree": 0, "too_close_to_tell": 11}, "on_each_pair's_order": {"agree": 0, "disagree": 0, "too_close_to_tell": 55}, "mean_difference": 0.0, "mean_absolute_difference_as_percent_of_the_mean_size": null, "mean_absolute_difference_in_changes_between_members_as_percent_of_their_mean_size": null}}}]}